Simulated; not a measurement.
{"formula": "KBa4As3O", "space_group": "I4/mcm", "property": "effective masses", "method": {"name": "r²SCAN+rVV10 without spin–orbit coupling or phonons, as the bare bands' conductivity masses, averaged over each edge's carriers at 300 K", "program": "The DFT code and BoltzTraP2 26.3.1", "known_error": "In our tests against HSE06 with spin–orbit coupling, r²SCAN's mean masses were 8% off for the electrons of 12 semiconductors and 13% off for the holes of nine, which were mostly too light."}, "notes": ["A carrier's mass is the harmonic mean over directions.", "The distance to the next band is the least at one k-point, among the states within 0.1 eV of the edge.", "Coordinates of k are in the reciprocal axes of the conventional cell.", "The remaining notes are on the crystal's structure and ground state.", "The gap in r²SCAN+rVV10 is typically 20 to 30% too narrow, by our tests."], "structure": {"cell": {"a": 8.364, "c": 15.903}, "sites": [["K", "4c", 0, 0, 0], ["Ba", "16l", 0.1665, 0.6665, 0.1508], ["As", "4a", 0, 0, 0.25], ["As", "8h", 0.3935, 0.8935, 0], ["O", "4b", 0, 0.5, 0.25]], "relaxed_in": "r²SCAN+rVV10", "starting_structure": "a guess, made by putting other elements into another crystal's structure, and relaxing or resizing it with learned potentials"}, "values": {"electron_mass_mₑ": 0.96, "electron_masses_by_direction_mₑ": {"in the ab plane": 0.67, "along c": 6.9}, "electron_density_of_states_mass_mₑ": 5.9, "effective_density_of_conduction_states_at_300_K_per_cm3": 3.6e+20, "conduction_bottom_at": "near k = (0.29, 0.28, 0.01)", "distance_to_the_next_conduction_band_eV": 0.0, "hole_mass_mₑ": 1.2, "hole_masses_by_direction_mₑ": {"in the ab plane": 0.97, "along c": 2.0}, "hole_density_of_states_mass_mₑ": 1.9, "effective_density_of_valence_states_at_300_K_per_cm3": 6.5e+19, "valence_top_at": "zone-boundary point k = (0.5, 0.5, 0)", "distance_to_the_next_valence_band_eV": 0.0}, "ground_state": {"method": "r²SCAN+rVV10", "program": "dft", "energy_above_hull_meV_per_atom": 0, "magnetic_order": "none"}, "run_times": {"this_property": ["r²SCAN+rVV10 single point with band energies, 6 runs (18 atoms, 16 k-points): from 10 s (bands at 18 k-points) to 89 s (bands at 320 k-points) on 16 vCPUs, summing to 4.8 min.", "r²SCAN+rVV10 single point with band energies (18 atoms, 16 k-points, bands at 1 k-point): 26 s on 4 vCPUs (Intel Xeon).", "BoltzTraP2, band interpolation and Boltzmann transport (18 atoms, 6 bands, 626 irreducible k-points): 10 s on 4 vCPUs (Intel Xeon).", "Together these used 79 vCPU-minutes."]}}